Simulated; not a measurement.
{"property": "ideal compressive strength", "host": "ZrN", "host_structure": "rock-salt", "load": "compression along [1 1 0]", "series": ["Ideal strengths of rock-salt ZrN", "The ideal strength of rock-salt crystals in compression along [1 1 0]"], "definition": "The crystal is shortened along [1 1 0], which is z, with its atoms and the other five stresses relaxed. The stress and strain along z count as positive in compression. The x axis is along [0 0 1]. The ideal strength is the first peak of the true stress against the engineering strain, along a path that keeps the cell's periodicity and the symmetry that the load leaves. It is an upper bound for a crystal with no defects, and real ones usually fail far below it.", "method": "r²SCAN, PBEsol and RPBE each relaxed the crystal and followed its own path, in VASP 6.6.1 (a patched build), in a cell of 2 atoms with 5,832 k-points and Methfessel–Paxton smearing of 0.2 eV. All values are from plane waves to 600 eV and the PAW datasets Zr_sv_GW and N_GW_new. Stresses were corrected for the basis's Pulay stress. An optimiser of ours relaxed whatever the load's symmetry leaves free, until what was left should change the stress by about 1% or 0.02 GPa, though a point, even the peak, can be some 6% high where the crystal is about to give way. A fall of under 2% or 0.12 GPa isn't counted as a peak. The peak is the highest calculated point, so its strain can be off by half a step, and its stress can be about 2% low. The runs had no spin, and at the highest stress a start from parallel moments found no lower state. r²SCAN's path was tested near its highest stress, and further back if it was unstable there. The test took the phonons by finite displacements (Phonopy), at the 16 wavevectors of a supercell of 32 atoms with 216 k-points, and long waves in every direction from the elastic constants under that stress. It misses instabilities at other wavevectors, and any that has healed by that strain. Wavevectors are in the conventional cell's reciprocal vectors. There is no spin–orbit coupling, zero-point motion or temperature.", "known_errors": "Values of this sort haven't been checked against measurements. In a sample of cases, a finer k-mesh with less smearing moved most peaks by under 1%, but several metals' by up to 7%. Where a curve pauses, the mesh can also decide whether that pause counts as the first peak, and so change the value severalfold. Single points in a second code, our DFT code, on the same structures gave most peak stresses within 2%, and all over 1 GPa within 6%. A metal's first slope is less certain than its peak. ", "peak_stress_GPa": {"r2SCAN": null, "PBEsol": null, "RPBE": null}, "agreement": "Fewer than two methods gave a value.", "strain_at_the_peak_percent": {"r2SCAN": null, "PBEsol": null, "RPBE": null}, "how_the_path_ends": {"r2SCAN": "The stress hadn't clearly fallen at a strain of 30.0%, where the path was ended. Its highest was 158.2 GPa.", "PBEsol": "The stress hadn't clearly fallen at a strain of 30.0%, where the path was ended. Its highest was 162.6 GPa.", "RPBE": "The stress hadn't clearly fallen at a strain of 30.0%, where the path was ended. Its highest was 150.7 GPa."}, "earlier_instability": "In r²SCAN the path becomes unstable at about 20.4% strain and 108.0 GPa, which is 68% of its highest stress, by a long elastic wave that runs along about (0, 0, 1) in x, y and z and moves the atoms along (1, 0, 0). Beyond that the crystal would leave this path. It may fail there, or turn into a less symmetric form that carries more, which wasn't followed.", "unstrained_crystal": {"space_group": "Fm-3m (225)", "conventional_cell_to_which_the_indices_refer": {"r2SCAN": {"a_ang": 4.586}, "PBEsol": {"a_ang": 4.553}, "RPBE": {"a_ang": 4.619}}, "modulus_under_this_load_from_the_elastic_constants_r2SCAN_GPa": 357, "the_same_from_a_parabola_through_the_path's_first_three_points_r2SCAN_GPa": 355, "structure_r2SCAN": {"cell_ang": [[2.293, -1.621, 1.621], [2.293, 1.621, 1.621], [0.0, 0.0, 3.243]], "atoms_ang": ["Zr 0.000 0.000 0.000", "N 2.293 0.000 3.243"]}}, "path_r2SCAN": {"columns": ["strain_percent", "stress_GPa", "energy_meV_per_atom", "volume_change_percent", "strain_along_x_percent", "strain_along_y_percent", "the_Zr–N_bond_that_stretches_most_ang"], "rows": ["0.0 | 0.0 | 0.0 | 0.0 | 0.0 | 0.0 | 2.293", "0.8 | 2.88 | 0.9 | -0.4 | 0.1 | 0.3 | 2.295", "2.0 | 7.37 | 5.5 | -0.9 | 0.3 | 0.8 | 2.299", "4.0 | 15.5 | 22.9 | -1.8 | 0.5 | 1.8 | 2.304", "6.0 | 24.9 | 54.0 | -2.8 | 0.7 | 2.7 | 2.308", "8.0 | 35.2 | 101.0 | -3.9 | 0.7 | 3.7 | 2.309", "10.0 | 45.9 | 165.1 | -5.0 | 0.7 | 4.8 | 2.309", "12.0 | 57.4 | 247.7 | -6.1 | 0.7 | 5.9 | 2.31", "14.0 | 69.6 | 350.1 | -7.2 | 0.8 | 7.1 | 2.311", "16.0 | 81.8 | 473.5 | -8.3 | 0.5 | 8.6 | 2.305", "18.0 | 92.1 | 617.9 | -9.2 | 0.2 | 10.5 | 2.297", "20.0 | 104.6 | 781.2 | -10.4 | -0.2 | 12.2 | 2.289", "22.0 | 121.0 | 973.0 | -11.5 | -0.4 | 13.9 | 2.284", "24.0 | 134.2 | 1193.0 | -12.5 | -0.1 | 15.2 | 2.292", "26.0 | 144.0 | 1437.8 | -12.8 | 0.8 | 16.8 | 2.312", "28.0 | 150.5 | 1703.5 | -13.2 | 1.6 | 18.6 | 2.33", "28.5 | 149.0 | 1771.6 | -12.9 | 1.9 | 19.5 | 2.337", "29.0 | 151.1 | 1840.3 | -13.1 | 2.1 | 19.9 | 2.341", "30.0 | 158.2 | 1981.9 | -13.1 | 2.6 | 21.0 | 2.353"]}, "tests_of_stability_r2SCAN": {"columns": ["strain_percent", "lowest_phonon", "stiffness_of_the_softest_long_wave_GPa"], "rows": ["14.0 | 4.04 THz at q = (0, 0.5, -0.5) | 67.3", "20.0 | 4.14 THz at q = (0, 0.5, -0.5) | 4.1", "22.0 | 3.99 THz at q = (0, 0.5, -0.5) | -16.0", "30.0 | 4.20i THz at q = (0, 0.5, -0.5) | -95.4"]}, "path_PBEsol_strain_percent_and_stress_GPa": "0.0 -0.01; 0.8 2.87; 2.0 7.32; 4.0 15.3; 6.0 24.7; 8.0 34.9; 10.0 45.6; 12.0 57.1; 14.0 69.3; 16.0 81.8; 18.0 93.5; 20.0 104.3; 22.0 118.0; 24.0 129.0; 26.0 139.9; 28.0 148.9; 29.0 152.5; 30.0 162.6", "path_RPBE_strain_percent_and_stress_GPa": "0.0 0.0; 0.8 2.63; 2.0 6.69; 4.0 14.1; 6.0 23.0; 8.0 32.7; 10.0 42.8; 12.0 53.6; 14.0 65.3; 16.0 77.4; 18.0 88.8; 20.0 98.6; 22.0 112.6; 24.0 123.5; 26.0 134.6; 28.0 141.0; 29.0 143.2; 30.0 150.7", "at_the_highest_stress_r2SCAN": {"space_group": "Immm (71)", "stresses_xx_yy_zz_yz_xz_xy_GPa_tension_positive": [0.11, -0.43, -158.2, 0.0, 0.0, 0.0], "bonds_in_the_cell_with_their_lengths_unstrained_and_here_ang": ["2 Zr–N: 2.29 to 2.35", "4 Zr–N: 2.29 to 2.27"], "new_neighbours_ang": ["1 Zr–Zr: 2.27", "1 N–N: 2.27"], "structure": {"cell_ang": [[2.353, -1.962, 1.135], [2.353, 1.962, 1.135], [0.0, 0.0, 2.27]], "atoms_ang": ["Zr 0.000 0.000 0.000", "N 2.353 0.000 2.270"]}}, "run_times": ["r²SCAN relaxation of the crystal, in VASP (2 atoms): 193 s on 16 vCPUs (AMD EPYC).", "r²SCAN relaxations along the path, in VASP (2 atoms): 897 s on 16 vCPUs (AMD EPYC).", "r²SCAN single point at the peak, and a trial of moments, in VASP (2 atoms): 105 s on 16 vCPUs (Intel Xeon).", "r²SCAN phonons and stiffness of the unstrained crystal, in VASP (32 atoms): 1,596 s on 32 vCPUs (AMD EPYC).", "r²SCAN phonons and stiffness of the strained crystal, in VASP, 4 runs (32 atoms): 2,281 to 3,718 s each on 32 vCPUs (AMD EPYC, Intel Xeon).", "PBEsol relaxation of the crystal, in VASP (2 atoms): 30 s on 16 vCPUs (AMD EPYC).", "PBEsol relaxations along the path, in VASP (2 atoms): 545 s on 16 vCPUs (Intel Xeon).", "RPBE relaxation of the crystal, in VASP (2 atoms): 33 s on 16 vCPUs (AMD EPYC).", "RPBE relaxations along the path, in VASP (2 atoms): 452 s on 16 vCPUs (AMD EPYC)."]}